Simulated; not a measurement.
{"formula": "RaTiTeO6", "space_group": "P-31c", "property": "Bader charges", "method": {"name": "r²SCAN, with Bader's analysis of the density", "program": "our DFT code", "known_error": "In our tests on over 100 crystals, our DFT code's and VASP's mean charges of an element differed by 0.01 e in the median, and by about 0.3 e at most, in perchlorates, where our DFT code's match a calculation with all the electrons."}, "notes": ["A Bader charge is not an oxidation state: in a salt it's usually smaller, and in an alloy it also counts how the atoms share the space.", "Our own script averages the atoms' charges, and gives any maximum of the density on a bond between two like atoms of a non-metal or metalloid to those atoms.", "The values leave out spin–orbit coupling.", "The remaining notes are on the crystal's structure and ground state.", "Nearly all the compounds of Ra from which the hull is built are copies of like elements' compounds, so a missing competing phase is likelier than usual.", "The gap in r²SCAN is typically 20 to 30% too narrow, by our tests."], "values": {"mean_charges_e": {"Ra": 1.75, "Ti": 2.35, "Te": 3.42, "O": -1.25}, "mean_basin_volumes_Å3": {"Ra": 30.0, "Ti": 7.0, "Te": 8.7, "O": 15.8}}, "structure": {"cell": {"a": 5.249, "c": 11.852}, "sites": [["Ra", "2b", 0, 0, 0], ["Ti", "2c", "1/3", "2/3", 0.25], ["Te", "2d", "2/3", "1/3", 0.25], ["O", "12i", 0.0057, 0.3975, 0.6572]], "relaxed_in": "r²SCAN", "starting_structure": "a guess, made by putting other elements into another crystal's structure, with its cell estimated from like compounds, by learned potentials and a fit to DFT's volumes"}, "ground_state": {"method": "r²SCAN", "program": "our DFT code", "energy_above_hull_meV_per_atom": 0, "magnetic_order": "none"}, "run_times": {"this_property": ["Our DFT code, r²SCAN single point with Bader charges (18 atoms, 196 k-points): 25 s on 4 vCPUs (Intel Xeon)."]}}